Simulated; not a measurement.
{"material": "Fm-3m CoSi₂(111) on P6₃/mmc ScAl₃C₃(0001)", "family": "metals on semiconductors and insulators", "design": {"substrate": "ScAl3C3", "film": "CoSi2", "fit": 1}, "method": "One abrupt interface between two stoichiometric slabs in vacuum, at 0 K, with the film strained to the substrate. Indices are on the axes of each space group's standard setting. Each crystal was relaxed beforehand in r²SCAN+rVV10 in VASP. The learned potential PET-MAD ranked its faces and endings, and with D3 chose the arrangement, and but for magnetic metals and some other magnets set the film's thinning and inner displacements and each slab's far face, which DFT holds as they are. r²SCAN+rVV10 in our DFT code (PAW, 480 eV, dipole correction) relaxed up to 6 Å on each side of the interface, and the same atoms of each slab alone, for up to three pairs of endings. The values are those of the pair with the highest work of separation less the cost of its two cuts, which is the potential's less what the bare slabs gain in DFT. Band edges are those of the unstrained bulk crystals in HSE06, plus any spin–orbit shift from r²SCAN in VASP, lined up by the atoms' potentials in each slab's middle, and followed to the interface along any field there.", "check_against_measurements": {"summary": "The barriers were compared with published measurements on 249 pairs, whatever face was measured and with a pair's two barriers related by its measured gap, and were 0.45 eV off for electrons and 0.53 for holes (root mean square), with the largest misses on wide gaps. Their differences between two substrates under one metal beat predicting none, though for electrons only narrowly without the gaps of over 5 eV, but those between two metals on one substrate didn't: they were 0.44 eV off against 0.38, though 70% of those measured at 0.2 eV or more had the right sign. The works were compared with those of 62 pairs, mostly from liquid drops on ceramics or glass and then raised by 28% (the median by which the solid metals' calculated surface energies exceed their liquids' measured surface tensions), and were 0.76 J/m² too high on average, most of all on nitrides, SiC and diamond, and their differences were worse than predicting none (1.04 against 0.54 J/m²). The dipole is unchecked. Where two metals' barriers were calculated to differ by 0.65 eV or more, the measured difference was typically a third of that, so a ranking of metals is the calculation's, and may not hold in real contacts. The 25 electron barriers that were calculated at 0.6 eV or less, with 1.5 eV or more for holes, were 0.5 eV too low on average. About a fifth of the library was added after this comparison: most of its magnets, ordered alloys and semimetals, every crystal of over 24 atoms, and those with Pr, Nd or a noble gas. Eleven electron barriers with those metals, seven of them Cr's, were then 0.77 eV off, or 0.43 without Cr on BN, which was 2.2 eV too low. Three more were stopped unfinished.", "properties": {"electron barrier": {"bar": "missed, with an error in a change of substrate of 0.63 eV, against a bar of 0.40 and 1.31 for predicting no change", "least_change_taken_as_resolved": "0.65 eV"}, "hole barrier": {"bar": "missed, with an error in a change of substrate of 0.80 eV, against a bar of 0.40 and 1.71 for predicting no change", "least_change_taken_as_resolved": "0.8 eV"}}, "failed": {"a barrier's change between two metals on one substrate": "an error of 0.44 eV, against a bar of 0.40 and 0.38 for predicting no change", "work of separation": "an error in a change of 1.04 J/m², against a bar of 0.45 and 0.54 for predicting no change"}}, "known_limit": "Against measurements of liquid metals on crystals with a gap, this method's works of separation did worse than predicting no change. They are those of ideal, clean faces, and can be many times the measured ones, above all on diamond, SiC and nitrides.", "warnings": ["Nothing tests how far the two crystals would react in time, or whether this interface could be grown. Other faces, endings or oxygen contents can give very different values."], "caution": "Some of these results are doubtful; see the notes after them.", "substrate": {"formula": "ScAl3C3", "space_group": "P6_3/mmc", "lattice_lengths_A": [3.342, 3.342, 16.691], "face": "(0001)", "cells_in_the_ending": 2, "outer_planes_before_relaxing": "Sc, C₂ at 1.5 Å, Al₂ at 2.2 Å", "on_the_relaxed_bare_face": "each element's outermost atom lies at a depth of 0.0 Å for Sc, 1.0 Å for C and 1.7 Å for Al", "hse06_gap_eV": 0.73, "r2scan_rvv10_gap_without_spin_orbit_coupling_eV": 0.26, "spin_orbit_coupling_included": false, "bare_ionisation_energy_eV": 2.17, "bare_electron_affinity_eV": 1.44}, "film": {"formula": "CoSi2", "space_group": "Fm-3m", "lattice_lengths_A": [5.308, 5.308, 5.308], "face": "(111)", "cells_in_the_ending": 1, "outer_planes_before_relaxing": "Si, Co at 0.8 Å, Si at 1.5 Å", "on_the_relaxed_bare_face": "each element's outermost atom lies at a depth of 0.0 Å for Si and 0.6 Å for Co", "note": "The lattice lengths are the unstrained crystal's, and the bare levels the strained film's.", "bare_work_function_eV": 5.14}, "fit": "3 cells of CoSi₂(111) on 4 of ScAl₃C₃(0001), with [11-2] along [11-20], in 38.7 Å² and 120 atoms; the film is strained by +2.8% and +2.8% in the plane and −1.6% along its normal", "values": {"electron_barrier_eV": 0.98, "hole_barrier_eV": -0.25, "work_of_separation_J_per_m2": 1.74, "shortest_distance_across_A": 2.78, "interface_dipole_eV": 2.73}, "standard_errors": {"electron_barrier_eV": 0.25, "hole_barrier_eV": 0.25, "interface_dipole_eV": 0.25}, "definitions": {"electron_barrier_eV": "The substrate's conduction edge less the Fermi level.", "hole_barrier_eV": "The Fermi level less the substrate's valence edge.", "work_of_separation_J_per_m2": "The energy to part the interface into two relaxed slabs, with the film still strained.", "shortest_distance_across_A": "The shortest distance between an atom of the substrate and one of the film.", "interface_dipole_eV": "How far joining raises the film's levels against the substrate's, from where a common vacuum level puts them.", "standard_errors": "Rough allowances for tied endings, a field in a slab, charge in r²SCAN's bands or a semimetal's gap on the k-mesh. They aren't statistical, and leave out the method's own error."}, "search": ["the learned potential PET-MAD, with D3's dispersion, relaxed 32 placings, and has a work of separation of 1.90 J/m² for this one", "ScAl₃C₃(0001) is made neutral by a partly filled outer plane, and ends, before relaxing and in 2 cells of its face, in Sc, C₂ at 1.5 Å, Al₂ at 2.2 Å", "CoSi₂ ends, before relaxing and in one cell of its face, in Si, Co at 0.8 Å, Si at 1.5 Å"], "other_endings": [], "bonding": "shortest distance across 2.78 Å (Si–Sc, the film's atom first); contacts within 1.17 times their covalent radii and 0.7 Å of both atoms' shortest: Si–Sc 10.3 per nm² at 2.78–3.06 Å, Co–Sc 5.2 per nm² at 2.81–3.04 Å", "structure": {"cell_A": [[-6.685, 0.0, 0.0], [3.342, -5.789, 0.0], [0.0, 0.0, 50.4]], "symbols": "Sc C C Al Al Al C Al C Al Al C C Sc Sc C C Al Al Al C Al C Al Al C C Sc Sc C C Al Al Al C Al C Al Al C C Sc Sc C C Al Al Al C Al C Al Al C C Sc Sc C C Al Al Al C Al C Al Al C C Sc Sc C C Al Al Al C Al C Al Al C C Sc Si Co Si Si Co Si Si Co Si Si Co Si Si Co Si Si Co Si Si Co Si Si Co Si Si Co Si Si Co Si Si Co Si Si Co Si", "substrate_atoms": 84, "positions_from_the_learned_potential_A": [[-4.89, -2.82, 6.89], [0.09, -1.88, 7.94], [-1.76, -4.87, 8.14], [-1.77, -1.02, 8.54], [-3.25, -3.8, 8.79], [-0.01, -1.94, 10.66], [-1.67, -0.97, 10.66], [-1.67, -4.82, 10.7], [-3.35, -3.87, 10.75], [-1.67, -0.96, 12.72], [-3.34, -3.86, 12.72], [0.0, -1.93, 13.43], [-1.67, -4.82, 13.43], [1.67, -2.89, 14.88], [-1.67, -2.89, 14.88], [-1.67, -0.96, 16.34], [-3.34, -3.86, 16.34], [0.0, -1.93, 17.05], [-1.67, -4.82, 17.05], [-1.67, -0.96, 19.06], [0.0, -1.93, 19.06], [-3.34, -3.86, 19.06], [-1.67, -4.82, 19.06], [0.0, -1.93, 21.07], [-1.67, -4.82, 21.07], [-1.67, -0.96, 21.77], [-3.34, -3.86, 21.77], [1.67, -2.89, 23.23], [-1.67, -2.89, 23.23], [0.0, -1.93, 24.69], [-1.67, -4.82, 24.69], [-1.67, -0.96, 25.39], [-3.34, -3.86, 25.39], [0.01, -1.92, 27.52], [-1.69, -0.98, 27.36], [-1.67, -4.82, 27.64], [-3.34, -3.86, 27.43], [-1.61, -0.93, 29.35], [-3.42, -3.9, 29.59], [-0.07, -1.96, 29.88], [-1.59, -4.77, 30.01], [-1.5, -2.82, 31.31], [-3.22, -5.72, 6.89], [1.76, -4.77, 7.94], [-3.43, -1.98, 8.14], [-0.1, -3.92, 8.54], [-4.92, -0.91, 8.79], [1.66, -4.83, 10.66], [0.0, -3.86, 10.66], [-3.34, -1.93, 10.7], [-5.02, -0.97, 10.75], [0.0, -3.86, 12.72], [-5.01, -0.96, 12.72], [1.67, -4.82, 13.43], [-3.34, -1.93, 13.43], [0.0, 0.0, 14.88], [-3.34, -0.0, 14.88], [0.0, -3.86, 16.34], [-5.01, -0.96, 16.34], [1.67, -4.82, 17.05], [-3.34, -1.93, 17.05], [0.0, -3.86, 19.06], [1.67, -4.82, 19.06], [-5.01, -0.96, 19.06], [-3.34, -1.93, 19.06], [1.67, -4.82, 21.07], [-3.34, -1.93, 21.07], [0.0, -3.86, 21.77], [-5.01, -0.96, 21.77], [0.0, 0.0, 23.23], [-3.34, -0.0, 23.23], [1.67, -4.82, 24.69], [-3.34, -1.93, 24.69], [0.0, -3.86, 25.39], [-5.01, -0.96, 25.39], [1.68, -4.82, 27.53], [-0.0, -3.86, 27.36], [-3.36, -1.95, 27.41], [-5.01, -0.96, 27.43], [0.1, -3.8, 29.35], [-5.08, -1.02, 29.56], [1.6, -4.88, 29.88], [-3.27, -1.9, 30.2], [0.1, -5.72, 31.27], [2.07, -4.08, 43.51], [-2.38, -0.23, 42.92], [-0.15, -0.23, 42.22], [-2.38, -0.22, 40.64], [-0.15, -0.22, 39.91], [2.08, -4.08, 39.2], [-0.15, -0.22, 37.62], [2.07, -4.08, 36.9], [-2.38, -0.22, 36.2], [2.09, -4.08, 34.64], [-2.37, -0.24, 33.87], [-0.17, -0.2, 33.31], [-4.61, -0.22, 43.51], [0.96, -2.16, 42.92], [-3.49, -2.16, 42.22], [0.96, -2.15, 40.64], [-3.5, -2.15, 39.91], [-4.61, -0.22, 39.2], [-3.5, -2.15, 37.62], [-4.61, -0.21, 36.91], [0.96, -2.14, 36.21], [-4.61, -0.2, 34.64], [0.95, -2.1, 33.94], [-3.54, -2.16, 33.3], [-1.27, -2.15, 43.51], [-2.38, -4.09, 42.92], [-0.15, -4.09, 42.22], [-2.38, -4.08, 40.64], [-0.15, -4.08, 39.91], [-1.27, -2.15, 39.2], [-0.15, -4.07, 37.62], [-1.27, -2.15, 36.91], [-2.38, -4.08, 36.19], [-1.28, -2.13, 34.65], [-2.39, -4.07, 33.88], [-0.12, -4.05, 33.45]], "relaxed_positions_A": [[-4.89, -2.82, 6.89], [0.09, -1.88, 7.94], [-1.76, -4.87, 8.14], [-1.77, -1.02, 8.54], [-3.25, -3.8, 8.79], [-0.01, -1.94, 10.66], [-1.67, -0.97, 10.66], [-1.67, -4.82, 10.7], [-3.35, -3.87, 10.75], [-1.67, -0.96, 12.72], [-3.34, -3.86, 12.72], [0.0, -1.93, 13.43], [-1.67, -4.82, 13.43], [1.67, -2.89, 14.88], [-1.67, -2.89, 14.88], [-1.67, -0.96, 16.34], [-3.34, -3.86, 16.34], [0.0, -1.93, 17.05], [-1.67, -4.82, 17.05], [-1.67, -0.96, 19.06], [0.0, -1.93, 19.06], [-3.34, -3.86, 19.06], [-1.67, -4.82, 19.06], [0.0, -1.93, 21.07], [-1.67, -4.82, 21.07], [-1.67, -0.96, 21.77], [-3.34, -3.86, 21.77], [1.67, -2.89, 23.23], [-1.67, -2.89, 23.23], [0.0, -1.93, 24.69], [-1.67, -4.82, 24.69], [-1.67, -0.96, 25.39], [-3.34, -3.86, 25.39], [0.0, -1.92, 27.51], [-1.68, -0.97, 27.36], [-1.67, -4.82, 27.6], [-3.34, -3.85, 27.43], [-1.6, -0.93, 29.35], [-3.41, -3.9, 29.59], [-0.07, -1.96, 29.9], [-1.59, -4.77, 30.06], [-1.51, -2.81, 31.32], [-3.22, -5.72, 6.89], [1.76, -4.77, 7.94], [-3.43, -1.98, 8.14], [-0.1, -3.92, 8.54], [-4.92, -0.91, 8.79], [1.66, -4.83, 10.66], [0.0, -3.86, 10.66], [-3.34, -1.93, 10.7], [-5.02, -0.97, 10.75], [0.0, -3.86, 12.72], [-5.01, -0.96, 12.72], [1.67, -4.82, 13.43], [-3.34, -1.93, 13.43], [0.0, 0.0, 14.88], [-3.34, 0.0, 14.88], [0.0, -3.86, 16.34], [-5.01, -0.96, 16.34], [1.67, -4.82, 17.05], [-3.34, -1.93, 17.05], [0.0, -3.86, 19.06], [1.67, -4.82, 19.06], [-5.01, -0.96, 19.06], [-3.34, -1.93, 19.06], [1.67, -4.82, 21.07], [-3.34, -1.93, 21.07], [0.0, -3.86, 21.77], [-5.01, -0.96, 21.77], [0.0, 0.0, 23.23], [-3.34, 0.0, 23.23], [1.67, -4.82, 24.69], [-3.34, -1.93, 24.69], [0.0, -3.86, 25.39], [-5.01, -0.96, 25.39], [1.68, -4.82, 27.53], [0.0, -3.85, 27.36], [-3.35, -1.94, 27.41], [-5.0, -0.96, 27.43], [0.09, -3.8, 29.35], [-5.08, -1.01, 29.56], [1.6, -4.87, 29.9], [-3.28, -1.9, 30.22], [0.11, -5.72, 31.27], [2.07, -4.06, 43.53], [-2.39, -0.2, 42.95], [-0.16, -0.2, 42.25], [-2.39, -0.19, 40.66], [-0.16, -0.19, 39.94], [2.07, -4.05, 39.23], [-0.18, -0.24, 37.63], [2.05, -4.09, 36.94], [-2.41, -0.24, 36.22], [2.07, -4.12, 34.64], [-2.41, -0.28, 33.93], [-0.2, -0.24, 33.31], [-4.62, -0.2, 43.53], [0.95, -2.13, 42.95], [-3.5, -2.13, 42.25], [0.96, -2.12, 40.66], [-3.5, -2.12, 39.94], [-4.62, -0.19, 39.23], [-3.53, -2.17, 37.63], [-4.64, -0.24, 36.94], [0.93, -2.16, 36.22], [-4.65, -0.26, 34.65], [0.91, -2.17, 33.94], [-3.56, -2.19, 33.29], [-1.27, -2.13, 43.53], [-2.39, -4.06, 42.95], [-0.16, -4.06, 42.25], [-2.39, -4.05, 40.66], [-0.16, -4.05, 39.94], [-1.27, -2.12, 39.23], [-0.18, -4.1, 37.63], [-1.3, -2.17, 36.96], [-2.41, -4.1, 36.21], [-1.32, -2.16, 34.68], [-2.41, -4.11, 33.92], [-0.16, -4.09, 33.5]], "largest_force_eV_per_A": 0.022}, "notes_on_the_results": {"warnings": ["Alone, the slab of ScAl₃C₃ has states deep in its gap, as a face that isn't fully reconstructed does. Its bare levels, the dipole and the work may therefore be far from a real surface's, and so may the line-up where the crystals hardly bond.", "The Fermi level has reached r²SCAN's own valence band, whose carriers hold it back, so the barriers are less sure. The edges are read just behind the relaxed atoms.", "A negative barrier's size isn't reliable, since the edges were corrected after the charge had settled, and the k-mesh misses the band's extremum. It means that there is little or no barrier, and that the other is about the gap."]}, "run_times": ["structure search with the learned potential PET-MAD and D3 (120 atoms): 204 s on 16 vCPUs (Intel Xeon).", "r²SCAN+rVV10 potentials and edges of a bulk crystal in our DFT code (14 atoms): 11 s on 16 vCPUs (Intel Xeon).", "HSE06 band edges of a bulk crystal in our DFT code (14 atoms): 7 s on 16 vCPUs (AMD EPYC).", "r²SCAN+rVV10 relaxation of a slab in our DFT code, 2 runs (84 to 120 atoms): 879 to 2,423 s each on 16 vCPUs (Intel Xeon).", "r²SCAN+rVV10 single point of a slab in our DFT code, 2 runs (84 to 120 atoms): 198 to 737 s each on 16 vCPUs (AMD EPYC).", "r²SCAN+rVV10 relaxation of a slab in our DFT code (36 atoms): 56 s on 16 vCPUs (AMD EPYC).", "r²SCAN+rVV10 single point of a slab in our DFT code (36 atoms): 55 s on 16 vCPUs (AMD EPYC)."]}